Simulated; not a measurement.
{"subject": "Segregation of Ag to the Σ9 (221)[1-10] symmetric tilt boundary of Cu (fcc)", "series": ["Guests at the Σ9 (221)[1-10] symmetric tilt boundary of Cu (fcc), in which the guest changes", "Ag at the grain boundaries of Cu (fcc), in which the boundary changes", "Ag at the Σ9 (221)[1-10] symmetric tilt boundary of fcc metals, in which the host changes"], "method": "Plane-wave PAW r²SCAN, at a cutoff of 450 eV, with no spin–orbit coupling, zero-point energy or entropy. The periodic cell has 160 sites and one guest for every 0.77 nm² of the boundary, 9.1 Å from its images. Its size is fixed, and its second boundary, whose atoms are held, is 12.2 Å away. The learned potential PET-MAD proposed forms at the boundary from 21 starts. r²SCAN relaxed 6 of those forms, mostly the likeliest to be lowest. The perfect crystal, in a cell of 108 sites, was searched likewise. The starts had the guest both on sites and in holes, and an atom that it replaces goes to the perfect crystal. A guest beside a vacancy wasn't tried, and a large one may lie lower there. Relaxations ran to 0.015 eV/Å, looser than the program's default, on 5 k-points with a Gaussian smearing of 0.25 eV. Each energy is a single point on 31 k-points, at a smearing of 0.15 eV, with a search for lower electronic states, extrapolated to no smearing. In those the program solves a few k-points and interpolates to the rest, which isn't its default, and the search's trials take a coarser mesh. The other cells' meshes are about as dense. The other methods are such single points on r²SCAN's lowest structures, scaled to their own volume of Cu: PBEsol (360 eV, lengths × 0.9964) and RPBE (360 eV, lengths × 1.0269). Neighbours are an element's atoms up to 1.25 times as far as its nearest. A segregation energy is a form's energy less that of the guest's lowest form in the perfect crystal, so a negative one means that the boundary binds it. Whether the guest would dissolve or precipitate isn't tested.", "known_errors": "In our tests on 14 cases in metals, twice the area moved the lowest segregation energy by 0.04 eV on average (6% of the mean size, and at most 0.20 eV), and the change in the work of separation by 0.05 eV on average (5% of the mean size, and at most 0.39 eV). Harder searches on other potentials found a form over 0.05 eV lower, in the bulk or at the boundary, in none of 40 random cases, and on the faces in 1 of 40.", "lab_check": "This sort missed its lab check, of segregation energies in metals. Differences between guests' enthalpies in one metal were off by 0.43 eV, or 139% of their measured size. The median of three of our higher-energy boundaries stood for a polycrystal. Ours is the lowest site's energy at 0 K, while a measurement is made hot, and averages over many sites.", "clean_boundary": {"method": "r²SCAN", "crystal": "fcc", "sigma": 9, "disorientation_deg": 38.94, "energy_J_m2": 0.876, "excess_volume_A": 0.25, "work_of_separation_J_m2": 2.66, "roomiest_hole_radius_A": 1.96, "roomiest_hole_radius_in_the_bulk_A": 1.79, "repeat_in_coincidence_cells": 1, "found_by": "A search of 1,177 trials on interatomic potentials, ranked by the learned PET-MAD, varied the grains' slide, the boundary's number of atoms and its repeat, at the crystal's composition. r²SCAN relaxed the lowest candidates, and this is the lowest of those that ended soundly, or the simplest that ties with it."}, "in_the_perfect_crystal": [{"form": "in place of Cu", "r²SCAN": {"site_without_the_guest": {"neighbours": "12 Cu at a mean 2.53 Å", "Voronoi_volume_A3": 11.4}, "guest_to_neighbours_A": {"Cu": [2.59, 2.59, 2.59, 2.59, 2.59, 2.59, 2.59, 2.59, 2.59, 2.59, 2.59, 2.59]}, "guest_Voronoi_volume_A3": 12.3, "largest_move_of_the_host_A": 0.06, "guest_Bader_charge_e": -0.17}}], "at_the_boundary": [{"form": "in place of Cu, 1.1 Å from the plane (the roomiest site)", "such_places_per_nm2": 10.43, "r²SCAN": {"site_without_the_guest": {"neighbours": "10 Cu at a mean 2.50 Å", "Voronoi_volume_A3": 12.4}, "guest_to_neighbours_A": {"Cu": [2.44, 2.54, 2.54, 2.6, 2.61, 2.68, 2.68, 2.7, 2.71, 2.73, 2.84]}, "guest_Voronoi_volume_A3": 13.7, "largest_move_of_the_host_A": 0.23, "guest_Bader_charge_e": -0.09, "segregation_energy_eV": -0.24}}, {"form": "in place of Cu, 1.6 Å from the plane", "such_places_per_nm2": 10.43, "r²SCAN": {"site_without_the_guest": {"neighbours": "12 Cu at a mean 2.58 Å", "Voronoi_volume_A3": 12.1}, "guest_to_neighbours_A": {"Cu": [2.55, 2.55, 2.55, 2.56, 2.59, 2.59, 2.67, 2.68, 2.68, 2.69, 2.7, 2.92]}, "guest_Voronoi_volume_A3": 13.3, "largest_move_of_the_host_A": 0.16, "guest_Bader_charge_e": -0.15, "segregation_energy_eV": -0.21}}, {"form": "in place of Cu, 2.2 Å from the plane", "such_places_per_nm2": 10.43, "r²SCAN": {"site_without_the_guest": {"neighbours": "11 Cu at a mean 2.52 Å", "Voronoi_volume_A3": 12.0}, "guest_to_neighbours_A": {"Cu": [2.53, 2.54, 2.54, 2.54, 2.58, 2.58, 2.62, 2.62, 2.63, 2.64, 2.69]}, "guest_Voronoi_volume_A3": 13.1, "largest_move_of_the_host_A": 0.16, "guest_Bader_charge_e": -0.15, "segregation_energy_eV": -0.11}}, {"form": "in place of Cu, 3.4 Å from the plane", "such_places_per_nm2": 10.43, "r²SCAN": {"site_without_the_guest": {"neighbours": "12 Cu at a mean 2.54 Å", "Voronoi_volume_A3": 11.5}, "guest_to_neighbours_A": {"Cu": [2.58, 2.58, 2.59, 2.59, 2.59, 2.59, 2.6, 2.62, 2.62, 2.63, 2.63, 2.64]}, "guest_Voronoi_volume_A3": 12.5, "largest_move_of_the_host_A": 0.16, "guest_Bader_charge_e": -0.15, "segregation_energy_eV": -0.06}}, {"form": "in place of Cu, 0.5 Å from the plane", "such_places_per_nm2": 10.43, "r²SCAN": {"site_without_the_guest": {"neighbours": "10 Cu at a mean 2.47 Å", "Voronoi_volume_A3": 11.7}, "guest_to_neighbours_A": {"Cu": [2.46, 2.55, 2.55, 2.56, 2.57, 2.58, 2.58, 2.58, 2.59, 2.59]}, "guest_Voronoi_volume_A3": 13.2, "largest_move_of_the_host_A": 0.16, "guest_Bader_charge_e": -0.19, "segregation_energy_eV": -0.06}}, {"form": "in place of Cu, 2.9 Å from the plane (the tightest site)", "such_places_per_nm2": 10.43, "r²SCAN": {"site_without_the_guest": {"neighbours": "12 Cu at a mean 2.52 Å", "Voronoi_volume_A3": 11.3}, "guest_to_neighbours_A": {"Cu": [2.52, 2.57, 2.58, 2.58, 2.58, 2.58, 2.59, 2.59, 2.61, 2.62, 2.62, 2.62]}, "guest_Voronoi_volume_A3": 12.3, "largest_move_of_the_host_A": 0.13, "guest_Bader_charge_e": -0.16, "segregation_energy_eV": 0.04}}], "lowest_form": {"segregation_energy_eV": {"r²SCAN": -0.24, "PBEsol": -0.22, "RPBE": -0.19}, "agreement": "The methods agree on the sign. In r²SCAN, PBEsol and RPBE the boundary binds the guest. They span 0.05 eV, or 21% of the largest."}, "cohesion": {"method": "The cell is parted at the weakest cut that was found for the clean boundary (others may be as weak) by 13 Å of vacuum, with a dipole correction, and relaxed. The change in the work of separation is the guest's energy on the faces less that in its lowest form at the boundary (Rice and Wang's measure), so a positive one strengthens it and a negative one embrittles it. This is ideal brittle parting, with no plasticity, and it matters only as far as the guest gathers there. r²SCAN relaxed 4 of the potential's forms on the faces.", "lab_check": "This sort passed its lab check, of the sign of a guest's effect on cohesion in metals. Most of those measurements are loose, and the size of the change is unchecked.", "with_the_guest_in_its_lowest_form_on_or_just_under_either_face": {"form": "in place of Cu, 0.3 Å beyond the outermost plane of a face", "r²SCAN": {"site_without_the_guest": {"neighbours": "7 Cu at a mean 2.48 Å"}, "guest_off_that_site_A": 0.33, "guest_to_neighbours_A": {"Cu": [2.62, 2.62, 2.63, 2.63, 2.66, 2.66, 2.69]}, "largest_move_of_the_host_A": 0.07, "guest_Bader_charge_e": -0.09, "change_in_work_function_eV": -0.06, "segregation_energy_eV": -0.76}, "change_in_work_of_separation_eV_per_guest": {"r²SCAN": -0.52, "PBEsol": -0.47, "RPBE": -0.48}, "at_this_coverage": {"r²SCAN": {"J_m2": -0.11, "percent_of_the_clean_work": -4.1}}, "agreement": "The methods agree on the sign. In r²SCAN, PBEsol and RPBE it lowers the work of separation of the boundary. They span 0.05 eV, or 10% of the largest."}, "with_the_guest_left_where_that_cut_finds_it": {"form": "in place of Cu, 0.2 Å beneath the outermost plane of a face", "r²SCAN": {"site_without_the_guest": {"neighbours": "9 Cu at a mean 2.51 Å"}, "guest_off_that_site_A": 0.35, "guest_to_neighbours_A": {"Cu": [2.59, 2.59, 2.6, 2.6, 2.6, 2.6, 2.76, 2.78, 2.78]}, "largest_move_of_the_host_A": 0.11, "guest_Bader_charge_e": -0.12, "change_in_work_function_eV": -0.02, "segregation_energy_eV": -0.55}, "change_in_work_of_separation_eV_per_guest": {"r²SCAN": -0.31, "PBEsol": -0.29, "RPBE": -0.29}, "at_this_coverage": {"r²SCAN": {"J_m2": -0.06, "percent_of_the_clean_work": -2.4}}, "agreement": "The methods agree on the sign. In r²SCAN, PBEsol and RPBE it lowers the work of this parting, which isn't the easiest. They span 0.02 eV, or 6% of the largest."}}, "structure": {"about": "The lowest form at the boundary, relaxed in r²SCAN, in Å, from the guest outwards. The boundary is normal to z.", "cell": [[5.057, 7.585, 0.0], [-5.057, 7.585, 0.0], [0.0, 0.0, 24.346]], "atoms": "Ag 0.00 0.00 0.00; Cu -0.02 -2.00 1.39; Cu 1.32 2.16 0.25; Cu -1.33 2.15 0.25; Cu 2.59 -0.02 -0.22; Cu -2.60 -0.02 -0.22; Cu 1.27 -2.23 -0.77; Cu -1.28 -2.23 -0.77; Cu 1.26 1.22 -2.05; Cu -1.29 1.22 -2.05; Cu -0.01 -0.92 -2.57; Cu -0.01 1.59 2.35; Cu 1.23 -0.51 3.00; Cu -1.26 -0.51 3.00; Cu 2.50 -1.82 1.34; Cu -2.53 -1.82 1.34; Cu -0.01 3.33 -1.46; Cu 2.51 -0.92 -2.58; Cu -2.54 -0.92 -2.58; Cu 2.50 1.53 2.34; Cu -2.53 1.53 2.34; Cu 1.24 3.77 1.92; Cu -1.27 3.77 1.92; Cu 2.53 3.34 -1.47; Cu -2.55 3.34 -1.47; Cu 3.78 1.21 -2.07; Cu -0.01 -4.25 -1.46; Cu -3.81 1.21 -2.07; Cu 1.29 -3.91 1.92; Cu -0.02 -2.64 3.71; Cu -0.02 2.47 -3.83; Cu -1.32 -3.91 1.92; Cu 1.24 0.35 -4.39; Cu 1.25 -3.00 -3.22; Cu -1.28 -3.00 -3.22; Cu -1.29 0.35 -4.39; Cu -0.02 0.75 4.78; Cu 3.76 -0.51 3.02; Cu -3.80 -0.51 3.02; Cu 2.50 -2.60 3.69; Cu -2.54 -2.60 3.69; Cu 2.51 2.48 -3.84; Cu 1.25 2.84 4.21; Cu -2.55 2.48 -3.84; Cu -1.29 2.84 4.21; Cu -0.02 -1.75 -4.98; Cu 2.50 0.73 4.79; Cu -2.54 0.73 4.79; Cu 1.25 5.37 -0.76; Cu -1.27 5.37 -0.76; Cu 1.24 -5.54 0.23; Cu -1.25 -5.54 0.23; Cu 1.25 4.58 -3.21; Cu 1.23 -1.34 5.43; Cu -1.28 4.58 -3.21; Cu -1.28 -1.34 5.43; Cu 3.77 0.35 -4.40; Cu -3.82 0.35 -4.40; Cu 2.51 -1.75 -4.98; Cu -2.55 -1.75 -4.98; Cu -0.02 5.80 1.34; Cu -0.02 5.00 3.70; Cu -0.02 -5.11 -3.84; Cu -0.03 1.63 -6.18; Cu 1.25 -4.77 4.22; Cu -0.01 -6.06 2.35; Cu -1.29 -4.77 4.22; Cu 3.76 -1.34 5.44; Cu -3.81 -1.34 5.44; Cu 1.24 3.74 -5.61; Cu -1.29 3.74 -5.61; Cu 2.50 1.63 -6.19; Cu 1.23 -0.50 -6.76; Cu -2.56 1.63 -6.19; Cu -1.30 -0.50 -6.76; Cu 1.24 -3.84 -5.61; Cu -1.29 -3.84 -5.61; Cu -0.03 -3.48 6.02; Cu 1.24 2.01 6.58; Cu -1.29 2.01 6.58; Cu -0.01 6.66 -2.59; Cu -0.03 -0.07 7.21; Cu -0.03 4.12 6.01; Cu 2.50 -3.47 6.01; Cu -2.55 -3.47 6.01; Cu 0.00 7.55 -0.25; Cu 2.49 -0.08 7.21; Cu -2.56 -0.08 7.21; Cu -0.02 5.83 -4.98; Cu 3.76 -0.50 -6.76; Cu -3.82 -0.50 -6.76; Cu -0.04 -2.59 -7.39; Cu 1.23 -2.18 7.79; Cu -1.30 -2.18 7.79; Cu 2.49 -2.59 -7.39; Cu -2.57 -2.59 -7.39; Cu -0.02 -6.86 4.80; Cu -0.04 0.77 -8.51; Cu 1.23 2.90 -7.99; Cu -0.03 -5.96 -6.19; Cu -1.30 2.90 -7.99; Cu 1.24 -5.59 6.59; Cu -1.29 -5.59 6.59; Cu 2.49 0.77 -8.52; Cu -0.04 4.99 -7.39; Cu -2.57 0.77 -8.52; Cu -0.04 3.27 8.36; Cu 1.22 1.19 8.99; Cu -1.30 1.19 8.99; Cu 2.49 3.27 8.36; Cu 1.22 -1.35 -9.16; Cu -2.56 3.27 8.36; Cu 1.23 -4.68 -7.99; Cu -1.31 -1.35 -9.16; Cu -1.30 -4.68 -7.99; Cu -0.04 -4.31 8.36; Cu 1.23 5.40 7.79; Cu -1.30 5.40 7.79; Cu -0.04 -0.90 9.59; Cu 3.75 1.18 8.99; Cu -3.83 1.19 8.99; Cu 2.49 -0.90 9.60; Cu -2.57 -0.90 9.59; Cu 3.75 -1.35 -9.16; Cu -3.84 -1.35 -9.16; Cu -0.05 -3.41 -9.81; Cu -0.03 7.50 7.21; Cu 1.22 2.00 -10.32; Cu -1.31 2.00 -10.32; Cu 1.22 -3.04 10.12; Cu -1.31 -3.04 10.12; Cu -0.05 4.18 -9.81; Cu 2.48 -3.41 -9.81; Cu -2.58 -3.41 -9.81; Cu -0.05 -0.04 -10.83; Cu -0.04 -6.82 -8.52; Cu -0.05 2.43 10.76; Cu 2.48 -0.04 -10.83; Cu -2.58 -0.04 -10.83; Cu 1.22 4.55 10.12; Cu -1.31 4.55 10.12; Cu 2.48 2.43 10.76; Cu -2.57 2.43 10.76; Cu 1.22 0.38 11.42; Cu -1.31 0.38 11.42; Cu -0.04 6.68 9.60; Cu 1.22 -5.58 -10.32; Cu -1.31 -5.58 -10.32; Cu 5.01 -0.04 -10.83; Cu -0.05 -5.15 10.76; Cu 3.74 0.38 11.42; Cu -3.84 0.38 11.42; Cu -0.05 -1.79 11.93; Cu 2.48 -1.79 11.93; Cu -2.58 -1.79 11.93; Cu 1.22 3.75 -11.92; Cu -1.31 3.75 -11.92; Cu 1.22 -3.84 -11.92; Cu -1.31 -3.84 -11.92; Cu -0.05 5.80 11.93"}, "run_times": ["relaxations with the learned potential PET-MAD, which propose the guest's sites, 3 runs (108 to 160 atoms): 105 to 307 s each on 16 vCPUs (AMD EPYC).", "r²SCAN relaxation, 12 runs (108 to 160 atoms): 87 to 291 s each on 8 vCPUs (AMD EPYC).", "r²SCAN single point, with a search for lower electronic states, in the DFT code, 6 runs (108 to 160 atoms): 354 to 891 s each on 16 vCPUs (AMD EPYC).", "r²SCAN single point, with a search for lower electronic states, in the DFT code, 7 runs (108 to 161 atoms): 40 to 79 s each on one H200.", "PBEsol stresses of the perfect crystal, for its lattice, in the DFT code (1 atoms): 4 s on 16 vCPUs (AMD EPYC).", "PBEsol single point, with a search for lower electronic states, in the DFT code, 2 runs (108 atoms): 292 to 319 s each on 8 vCPUs (AMD EPYC).", "RPBE stresses of the perfect crystal, for its lattice, in the DFT code (1 atoms): 5 s on 16 vCPUs (AMD EPYC).", "RPBE single point, with a search for lower electronic states, in the DFT code, 2 runs (108 atoms): 348 to 466 s each on 8 vCPUs (AMD EPYC).", "PBEsol single point, with a search for lower electronic states, in the DFT code, 5 runs (160 atoms): 25 to 35 s each on one H200.", "RPBE single point, with a search for lower electronic states, in the DFT code, 5 runs (160 atoms): 26 to 39 s each on one H200.", "r²SCAN relaxation (160 atoms): 14 s on one H200.", "r²SCAN relaxation, 5 runs (160 to 161 atoms): 157 to 198 s each on 16 vCPUs (AMD EPYC)."]}